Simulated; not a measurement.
{"material": "Pbcn CaNb₂O₆(100) on P6₃/mmc WSe₂(0001)", "family": "junctions of semiconductors and insulators", "design": {"substrate": "WSe2", "film": "CaNb2O6", "fit": 1}, "method": "One abrupt interface between two stoichiometric slabs in vacuum, at 0 K, with the film strained to the substrate. Indices are on the axes of each space group's standard setting. Each crystal was relaxed beforehand in r²SCAN+rVV10 in VASP. The learned potential PET-MAD ranked its faces and endings, and with D3 chose the arrangement, and but for magnetic metals and some other magnets set the film's thinning and inner displacements and each slab's far face, which DFT holds as they are. r²SCAN+rVV10 in our DFT code (PAW, 480 eV, dipole correction) relaxed up to 6 Å on each side of the interface, and the same atoms of each slab alone, for up to three pairs of endings. The values are those of the pair with the highest work of separation less the cost of its two cuts, which is the potential's less what the bare slabs gain in DFT. Band edges are those of the unstrained bulk crystals in HSE06, plus any spin–orbit shift from r²SCAN in VASP, lined up by the atoms' potentials in each slab's middle, and followed to the interface along any field there.", "check_against_measurements": {"summary": "The valence offsets were compared with published measurements on 103 pairs, whatever face was measured, and the conduction offsets on 40, many of them derived from measured gaps. They were 0.91 and 0.93 eV off (root mean square). Half of the valence offsets were within 0.38 eV, but 19 missed by over 1 eV, and the worst by 3.9 eV. Sorted afterwards, those with a face that is said to be made neutral by a partly filled plane, or with a warning of a field, did no better than predicting no change, and those with a gap of over 6 eV were about 1.2 eV off. The work and the dipole are unchecked. About a fifth of the library was added after this comparison: most of its magnets, ordered alloys and semimetals, every crystal of over 24 atoms, and those with Pr, Nd or a noble gas.", "properties": {"valence offset": {"bar": "missed, with a mean error in a change of 0.92 eV, against a bar of 0.35 and 1.76 for predicting no change", "least_change_taken_as_resolved": "0.95 eV"}, "conduction offset": {"bar": "missed, with a mean error in a change of 0.70 eV, against a bar of 0.35 and 1.42 for predicting no change", "least_change_taken_as_resolved": "0.95 eV"}}}, "warnings": ["Only those faces of CaNb₂O₆ that have small cells were tried, so it may have one of lower energy.", "Nothing tests how far the two crystals would react in time, or whether this interface could be grown. Other faces, endings or oxygen contents can give very different values."], "caution": "Some of these results are doubtful; see the notes after them.", "substrate": {"formula": "WSe2", "space_group": "P6_3/mmc", "lattice_lengths_A": [3.299, 3.299, 13.083], "face": "(0001)", "cells_in_the_ending": 1, "outer_planes_before_relaxing": "Se, W at 1.7 Å", "on_the_relaxed_bare_face": "each element's outermost atom lies at a depth of 0.0 Å for Se and 1.7 Å for W", "hse06_gap_eV": 1.42, "r2scan_rvv10_gap_without_spin_orbit_coupling_eV": 1.12, "spin_orbit_coupling_included": true, "bare_ionisation_energy_eV": 5.12, "bare_electron_affinity_eV": 3.7}, "film": {"formula": "CaNb2O6", "space_group": "Pbcn", "lattice_lengths_A": [14.981, 5.737, 5.206], "face": "(100)", "cells_in_the_ending": 1, "outer_planes_before_relaxing": "Ca, O₄ at 1.4 Å, Nb₂ at 2.5 Å (the cut goes through a plane of Ca₂, and leaves it partly filled, with Ca)", "on_the_relaxed_bare_face": "each element's outermost atom lies at a depth of 0.0 Å for Ca, 0.8 Å for O and 2.0 Å for Nb", "note": "The lattice lengths are the unstrained crystal's, and the bare levels the strained film's.", "hse06_gap_eV": 5.28, "r2scan_rvv10_gap_without_spin_orbit_coupling_eV": 4.18, "spin_orbit_coupling_included": true, "bare_ionisation_energy_eV": 4.1, "bare_electron_affinity_eV": -1.18}, "fit": "2 cells of CaNb₂O₆(100) on 6 of WSe₂(0001), with [010] along [1-100], in 56.6 Å² and 180 atoms; the film is strained by −0.4% and −4.9% in the plane and +2.8% along its normal", "values": {"valence_offset_eV": 0.36, "conduction_offset_eV": 4.23, "work_of_separation_J_per_m2": 0.34, "shortest_distance_across_A": 3.06, "interface_dipole_eV": -0.65, "alignment": "staggered (type II), with the lower conduction edge in WSe₂ and the higher valence edge in CaNb₂O₆"}, "standard_errors": {}, "definitions": {"valence_offset_eV": "The film's valence edge less the substrate's.", "conduction_offset_eV": "The film's conduction edge less the substrate's.", "work_of_separation_J_per_m2": "The energy to part the interface into two relaxed slabs, with the film still strained.", "shortest_distance_across_A": "The shortest distance between an atom of the substrate and one of the film.", "interface_dipole_eV": "How far joining raises the film's levels against the substrate's, from where a common vacuum level puts them."}, "search": ["the learned potential PET-MAD, with D3's dispersion, relaxed 32 placings, and has a work of separation of 0.60 J/m² for this one", "WSe₂ ends, before relaxing and in one cell of its face, in Se, W at 1.7 Å", "CaNb₂O₆ ends, before relaxing and in one cell of its face, in Ca, O₄ at 1.4 Å, Nb₂ at 2.5 Å (the cut goes through a plane of Ca₂, and leaves it partly filled, with Ca)"], "other_endings": [], "bonding": "shortest distance across 3.06 Å (Ca–Se, the film's atom first); contacts within 1.17 times their covalent radii and 0.7 Å of both atoms' shortest: Ca–Se 8.8 per nm² at 3.06–3.45 Å", "structure": {"cell_A": [[0.0, 5.715, 0.0], [-9.898, 0.0, 0.0], [0.0, 0.0, 61.44]], "symbols": "Se W Se Se W Se Se W Se Se W Se Se W Se Se W Se Se W Se Se W Se Se W Se Se W Se Se W Se Se W Se Se W Se Se W Se Se W Se Se W Se Se W Se Se W Se Se W Se Se W Se Se W Se Se W Se Se W Se Se W Se Ca O O O O Nb Nb O O O O Nb Nb O O O O Ca Ca O O O O Nb Nb O O O O Nb Nb O O O O Ca Ca O O O O Nb Nb O O O O Nb Nb O O O O Ca Ca O O O O Nb Nb O O O O Nb Nb O O O O Ca Ca O O O O Nb Nb O O O O Nb Nb O O O O Ca Ca O O O O Nb Nb O O O O Nb Nb O O O O Ca", "substrate_atoms": 72, "positions_from_the_learned_potential_A": [[-4.94, 0.95, 6.67], [-6.59, 1.9, 8.34], [-4.95, 0.95, 10.0], [-6.6, 1.9, 13.31], [-4.95, 0.95, 14.98], [-6.6, 1.9, 16.65], [-4.95, 0.95, 19.85], [-6.6, 1.9, 21.52], [-4.95, 0.95, 23.19], [-6.55, 1.91, 26.49], [-4.92, 0.96, 28.16], [-6.56, 1.92, 29.83], [-6.59, 3.8, 6.67], [-8.24, 4.76, 8.34], [-6.59, 3.8, 10.0], [-8.25, 4.76, 13.31], [-6.6, 3.81, 14.98], [-8.25, 4.76, 16.65], [-6.6, 3.81, 19.85], [-8.25, 4.76, 21.52], [-6.6, 3.81, 23.19], [-8.21, 4.78, 26.49], [-6.55, 3.81, 28.15], [-8.21, 4.79, 29.78], [-1.64, 0.95, 6.67], [-3.3, 1.9, 8.34], [-1.65, 0.95, 10.0], [-3.3, 1.9, 13.31], [-1.65, 0.95, 14.98], [-3.3, 1.9, 16.65], [-1.65, 0.95, 19.85], [-3.3, 1.9, 21.52], [-1.65, 0.95, 23.19], [-3.26, 1.91, 26.5], [-1.6, 0.96, 28.16], [-3.26, 1.9, 29.8], [-3.29, 3.8, 6.67], [-4.95, 4.76, 8.34], [-3.3, 3.8, 10.0], [-4.95, 4.76, 13.31], [-3.3, 3.81, 14.98], [-4.95, 4.76, 16.65], [-3.3, 3.81, 19.85], [-4.95, 4.76, 21.52], [-3.3, 3.81, 23.19], [-4.91, 4.77, 26.49], [-3.26, 3.82, 28.16], [-4.91, 4.77, 29.83], [-8.24, 0.95, 6.67], [-9.89, 1.9, 8.34], [-8.24, 0.95, 10.0], [-0.0, 1.9, 13.31], [-8.25, 0.95, 14.98], [-0.0, 1.9, 16.65], [-8.25, 0.95, 19.85], [-0.0, 1.9, 21.52], [-8.25, 0.95, 23.19], [-9.86, 1.91, 26.48], [-8.21, 0.98, 28.15], [-9.85, 1.92, 29.82], [-9.89, 3.8, 6.67], [-1.65, 4.76, 8.34], [-9.89, 3.8, 10.0], [-1.65, 4.76, 13.31], [-0.0, 3.81, 14.98], [-1.65, 4.76, 16.65], [-0.0, 3.81, 19.85], [-1.65, 4.76, 21.52], [-0.0, 3.81, 23.19], [-1.61, 4.77, 26.49], [-9.87, 3.81, 28.15], [-1.6, 4.77, 29.82], [-5.68, 3.17, 54.77], [-4.86, 1.32, 53.97], [-2.41, 2.4, 53.73], [-6.78, 5.03, 53.72], [-4.36, 4.31, 53.58], [-5.4, 0.16, 52.73], [-2.9, 3.65, 52.56], [-3.77, 5.5, 51.48], [-6.25, 4.04, 51.41], [-6.25, 1.15, 51.27], [-3.78, 2.59, 51.21], [-2.9, 0.74, 50.04], [-5.39, 2.97, 50.03], [-4.35, 1.47, 49.02], [-6.82, 2.24, 49.02], [-2.36, 5.23, 48.86], [-4.83, 4.19, 48.87], [-5.62, 0.3, 47.49], [-3.14, 3.41, 47.49], [-6.41, 4.19, 46.11], [-3.94, 5.22, 46.11], [-4.43, 2.24, 45.96], [-1.95, 1.47, 45.96], [-5.87, 2.96, 44.94], [-3.4, 0.74, 44.94], [-2.55, 2.59, 43.76], [-5.02, 1.11, 43.76], [-5.02, 3.97, 43.52], [-2.55, 5.45, 43.51], [-3.39, 3.6, 42.34], [-5.87, 0.1, 42.33], [-1.96, 4.33, 41.32], [-4.43, 5.09, 41.32], [-3.94, 2.37, 41.17], [-6.41, 1.34, 41.16], [-3.15, 0.55, 39.79], [-5.62, 3.16, 39.79], [-4.83, 1.34, 38.41], [-2.36, 2.37, 38.42], [-6.81, 5.09, 38.26], [-4.34, 4.33, 38.26], [-5.38, 0.11, 37.23], [-2.91, 3.6, 37.24], [-3.77, 5.42, 36.02], [-6.25, 3.97, 36.08], [-6.26, 1.05, 35.8], [-3.79, 2.54, 35.88], [-2.94, 0.71, 34.54], [-5.38, 2.92, 34.7], [-4.34, 1.54, 33.58], [-6.87, 2.26, 33.72], [-2.38, 5.28, 33.3], [-4.89, 4.19, 33.56], [-3.21, 3.45, 32.44], [-0.73, 3.17, 54.77], [-9.81, 1.32, 53.97], [-7.36, 2.4, 53.73], [-1.83, 5.03, 53.72], [-9.31, 4.31, 53.58], [-0.45, 0.16, 52.73], [-7.85, 3.65, 52.56], [-8.72, 5.5, 51.48], [-1.3, 4.04, 51.41], [-1.3, 1.15, 51.27], [-8.73, 2.59, 51.21], [-7.85, 0.74, 50.04], [-0.44, 2.97, 50.03], [-9.29, 1.47, 49.02], [-1.87, 2.24, 49.02], [-7.31, 5.23, 48.86], [-9.78, 4.19, 48.87], [-0.67, 0.3, 47.49], [-8.09, 3.41, 47.49], [-1.46, 4.19, 46.11], [-8.89, 5.22, 46.11], [-9.38, 2.24, 45.96], [-6.9, 1.47, 45.96], [-0.92, 2.96, 44.94], [-8.34, 0.74, 44.94], [-7.5, 2.59, 43.76], [-0.07, 1.11, 43.76], [-0.07, 3.97, 43.52], [-7.5, 5.45, 43.51], [-8.34, 3.6, 42.34], [-0.92, 0.1, 42.33], [-6.9, 4.33, 41.32], [-9.38, 5.09, 41.32], [-8.89, 2.37, 41.17], [-1.46, 1.34, 41.16], [-8.1, 0.55, 39.79], [-0.67, 3.16, 39.79], [-9.78, 1.34, 38.41], [-7.31, 2.37, 38.42], [-1.86, 5.09, 38.26], [-9.29, 4.33, 38.26], [-0.43, 0.11, 37.23], [-7.86, 3.59, 37.24], [-8.72, 5.41, 36.01], [-1.3, 3.97, 36.08], [-1.3, 1.06, 35.8], [-8.74, 2.54, 35.88], [-7.88, 0.68, 34.53], [-0.44, 2.92, 34.69], [-9.28, 1.52, 33.58], [-1.93, 2.29, 33.72], [-7.34, 5.24, 33.3], [-9.84, 4.17, 33.53], [-8.17, 3.36, 32.44]], "relaxed_positions_A": [[-4.94, 0.95, 6.67], [-6.59, 1.9, 8.34], [-4.95, 0.95, 10.0], [-6.6, 1.9, 13.31], [-4.95, 0.95, 14.98], [-6.6, 1.9, 16.65], [-4.95, 0.95, 19.85], [-6.6, 1.9, 21.52], [-4.95, 0.95, 23.19], [-6.56, 1.91, 26.48], [-4.93, 0.95, 28.16], [-6.57, 1.91, 29.83], [-6.59, 3.8, 6.67], [-8.24, 4.76, 8.34], [-6.59, 3.8, 10.0], [-8.25, 4.76, 13.31], [-6.6, 3.81, 14.98], [-8.25, 4.76, 16.65], [-6.6, 3.81, 19.85], [-8.25, 4.76, 21.52], [-6.6, 3.81, 23.19], [-8.22, 4.77, 26.49], [-6.56, 3.81, 28.15], [-8.22, 4.78, 29.78], [-1.64, 0.95, 6.67], [-3.3, 1.9, 8.34], [-1.65, 0.95, 10.0], [-3.3, 1.9, 13.31], [-1.65, 0.95, 14.98], [-3.3, 1.9, 16.65], [-1.65, 0.95, 19.85], [-3.3, 1.9, 21.52], [-1.65, 0.95, 23.19], [-3.27, 1.9, 26.5], [-1.61, 0.95, 28.15], [-3.27, 1.89, 29.8], [-3.29, 3.8, 6.67], [-4.95, 4.76, 8.34], [-3.3, 3.8, 10.0], [-4.95, 4.76, 13.31], [-3.3, 3.81, 14.98], [-4.95, 4.76, 16.65], [-3.3, 3.81, 19.85], [-4.95, 4.76, 21.52], [-3.3, 3.81, 23.19], [-4.91, 4.76, 26.48], [-3.27, 3.82, 28.15], [-4.93, 4.76, 29.83], [-8.24, 0.95, 6.67], [-9.89, 1.9, 8.34], [-8.24, 0.95, 10.0], [0.0, 1.9, 13.31], [-8.25, 0.95, 14.98], [0.0, 1.9, 16.65], [-8.25, 0.95, 19.85], [0.0, 1.9, 21.52], [-8.25, 0.95, 23.19], [-9.87, 1.91, 26.47], [-8.22, 0.97, 28.14], [-9.87, 1.91, 29.83], [-9.89, 3.8, 6.67], [-1.65, 4.76, 8.34], [-9.89, 3.8, 10.0], [-1.65, 4.76, 13.31], [0.0, 3.81, 14.98], [-1.65, 4.76, 16.65], [0.0, 3.81, 19.85], [-1.65, 4.76, 21.52], [0.0, 3.81, 23.19], [-1.62, 4.76, 26.48], [-9.88, 3.8, 28.14], [-1.6, 4.76, 29.83], [-5.69, 3.17, 54.73], [-4.87, 1.32, 53.93], [-2.42, 2.4, 53.69], [-6.79, 5.03, 53.68], [-4.37, 4.32, 53.54], [-5.41, 0.17, 52.7], [-2.91, 3.66, 52.52], [-3.78, 5.51, 51.44], [-6.26, 4.04, 51.37], [-6.26, 1.16, 51.23], [-3.79, 2.6, 51.17], [-2.91, 0.75, 50.0], [-5.4, 2.97, 49.99], [-4.36, 1.47, 48.99], [-6.83, 2.25, 48.99], [-2.37, 5.24, 48.82], [-4.84, 4.2, 48.83], [-5.63, 0.31, 47.45], [-3.16, 3.41, 47.45], [-6.42, 4.2, 46.07], [-3.95, 5.23, 46.08], [-4.44, 2.24, 45.92], [-1.96, 1.48, 45.92], [-5.88, 2.97, 44.91], [-3.41, 0.75, 44.91], [-2.56, 2.6, 43.73], [-5.03, 1.12, 43.73], [-5.03, 3.98, 43.48], [-2.56, 5.46, 43.48], [-3.4, 3.61, 42.3], [-5.88, 0.11, 42.3], [-1.97, 4.33, 41.28], [-4.44, 5.1, 41.28], [-3.95, 2.37, 41.13], [-6.42, 1.34, 41.13], [-3.16, 0.55, 39.75], [-5.63, 3.17, 39.75], [-4.84, 1.34, 38.38], [-2.37, 2.38, 38.38], [-6.82, 5.1, 38.23], [-4.35, 4.33, 38.23], [-5.38, 0.11, 37.2], [-2.92, 3.6, 37.22], [-3.78, 5.43, 35.98], [-6.27, 3.97, 36.05], [-6.27, 1.07, 35.77], [-3.79, 2.54, 35.83], [-2.93, 0.7, 34.5], [-5.39, 2.92, 34.69], [-4.31, 1.56, 33.52], [-6.83, 2.23, 33.65], [-2.37, 5.28, 33.25], [-4.89, 4.2, 33.55], [-3.21, 3.43, 32.5], [-0.74, 3.17, 54.73], [-9.82, 1.32, 53.93], [-7.37, 2.4, 53.69], [-1.84, 5.03, 53.68], [-9.32, 4.32, 53.54], [-0.46, 0.17, 52.7], [-7.86, 3.66, 52.52], [-8.73, 5.51, 51.44], [-1.31, 4.04, 51.37], [-1.31, 1.16, 51.23], [-8.74, 2.6, 51.17], [-7.86, 0.75, 50.0], [-0.45, 2.97, 49.99], [-9.3, 1.47, 48.99], [-1.88, 2.25, 48.99], [-7.32, 5.24, 48.82], [-9.79, 4.2, 48.83], [-0.68, 0.31, 47.45], [-8.1, 3.41, 47.45], [-1.47, 4.2, 46.07], [-8.9, 5.23, 46.08], [-9.39, 2.24, 45.92], [-6.91, 1.48, 45.92], [-0.93, 2.97, 44.91], [-8.35, 0.75, 44.91], [-7.51, 2.6, 43.73], [-0.08, 1.12, 43.73], [-0.08, 3.98, 43.48], [-7.51, 5.46, 43.48], [-8.35, 3.61, 42.3], [-0.93, 0.11, 42.3], [-6.91, 4.33, 41.28], [-9.39, 5.1, 41.28], [-8.9, 2.37, 41.13], [-1.47, 1.34, 41.13], [-8.11, 0.55, 39.75], [-0.68, 3.17, 39.75], [-9.79, 1.34, 38.38], [-7.32, 2.38, 38.38], [-1.87, 5.1, 38.23], [-9.3, 4.33, 38.23], [-0.44, 0.12, 37.2], [-7.87, 3.6, 37.22], [-8.73, 5.42, 35.97], [-1.32, 3.97, 36.04], [-1.32, 1.08, 35.76], [-8.73, 2.54, 35.83], [-7.87, 0.68, 34.5], [-0.44, 2.92, 34.69], [-9.26, 1.54, 33.53], [-1.89, 2.26, 33.65], [-7.32, 5.24, 33.26], [-9.85, 4.19, 33.53], [-8.17, 3.38, 32.5]], "largest_force_eV_per_A": 0.012}, "notes_on_the_results": {"warnings": ["CaNb₂O₆'s bare levels, and so the dipole, are those of its partly filled plane, and may be far from a real surface's. So may the line-up, where the crystals hardly bond."]}, "run_times": ["structure search with the learned potential PET-MAD and D3 (180 atoms): 431 s on 16 vCPUs (AMD EPYC).", "r²SCAN+rVV10 potentials and edges of a bulk crystal in our DFT code, 2 runs (6 to 36 atoms): 6 to 12 s each on 16 vCPUs (AMD EPYC).", "HSE06 band edges of a bulk crystal in our DFT code (6 atoms): 15 s on 16 vCPUs (AMD EPYC).", "HSE06 band edges of a bulk crystal in our DFT code (36 atoms): 21 s on 60 vCPUs (AMD EPYC).", "r²SCAN+rVV10 relaxation of a slab in our DFT code, 3 runs (72 to 180 atoms): 59 to 1,128 s each on 16 vCPUs (AMD EPYC).", "r²SCAN+rVV10 single point of a slab in our DFT code, 3 runs (72 to 180 atoms): 43 to 327 s each on 16 vCPUs (AMD EPYC)."]}